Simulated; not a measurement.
{"material": "I4/mcm W₅Si₃(100) on F-43m SiC(100)", "family": "metals on semiconductors and insulators", "design": {"substrate": "SiC", "film": "W5Si3", "fit": 1}, "method": "One abrupt interface between two stoichiometric slabs in vacuum, at 0 K, with the film strained to the substrate. Indices are on the axes of each space group's standard setting. Each crystal was relaxed beforehand in r²SCAN+rVV10 in VASP. The learned potential PET-MAD ranked its faces and endings, and with D3 chose the arrangement, and but for magnetic metals and some other magnets set the film's thinning and inner displacements and each slab's far face, which DFT holds as they are. r²SCAN+rVV10 in our DFT code (PAW, 480 eV, dipole correction) relaxed up to 6 Å on each side of the interface, and the same atoms of each slab alone, for up to three pairs of endings. The values are those of the pair with the highest work of separation less the cost of its two cuts, which is the potential's less what the bare slabs gain in DFT. Band edges are those of the unstrained bulk crystals in HSE06, plus any spin–orbit shift from r²SCAN in VASP, lined up by the atoms' potentials in each slab's middle, and followed to the interface along any field there.", "check_against_measurements": {"summary": "The barriers were compared with published measurements on 249 pairs, whatever face was measured and with a pair's two barriers related by its measured gap, and were 0.45 eV off for electrons and 0.53 for holes (root mean square), with the largest misses on wide gaps. Their differences between two substrates under one metal beat predicting none, though for electrons only narrowly without the gaps of over 5 eV, but those between two metals on one substrate didn't: they were 0.44 eV off against 0.38, though 70% of those measured at 0.2 eV or more had the right sign. The works were compared with those of 62 pairs, mostly from liquid drops on ceramics or glass and then raised by 28% (the median by which the solid metals' calculated surface energies exceed their liquids' measured surface tensions), and were 0.76 J/m² too high on average, most of all on nitrides, SiC and diamond, and their differences were worse than predicting none (1.04 against 0.54 J/m²). The dipole is unchecked. Where two metals' barriers were calculated to differ by 0.65 eV or more, the measured difference was typically a third of that, so a ranking of metals is the calculation's, and may not hold in real contacts. The 25 electron barriers that were calculated at 0.6 eV or less, with 1.5 eV or more for holes, were 0.5 eV too low on average. About a fifth of the library was added after this comparison: most of its magnets, ordered alloys and semimetals, every crystal of over 24 atoms, and those with Pr, Nd or a noble gas. Eleven electron barriers with those metals, seven of them Cr's, were then 0.77 eV off, or 0.43 without Cr on BN, which was 2.2 eV too low. Three more were stopped unfinished.", "properties": {"electron barrier": {"bar": "missed, with an error in a change of substrate of 0.63 eV, against a bar of 0.40 and 1.31 for predicting no change", "least_change_taken_as_resolved": "0.65 eV"}, "hole barrier": {"bar": "missed, with an error in a change of substrate of 0.80 eV, against a bar of 0.40 and 1.71 for predicting no change", "least_change_taken_as_resolved": "0.8 eV"}}, "failed": {"a barrier's change between two metals on one substrate": "an error of 0.44 eV, against a bar of 0.40 and 0.38 for predicting no change", "work of separation": "an error in a change of 1.04 J/m², against a bar of 0.45 and 0.54 for predicting no change"}}, "warnings": ["Nothing tests how far the two crystals would react in time, or whether this interface could be grown. Other faces, endings or oxygen contents can give very different values."], "caution": "Some of these results are doubtful; see the notes after them.", "substrate": {"formula": "SiC", "space_group": "F-43m", "lattice_lengths_A": [4.35, 4.35, 4.35], "face": "(100)", "cells_in_the_ending": 2, "outer_planes_before_relaxing": "C, Si₂ at 1.1 Å, C₂ at 2.2 Å", "on_the_relaxed_bare_face": "each element's outermost atom lies at a depth of 0.0 Å for C and 1.2 Å for Si", "hse06_gap_eV": 2.22, "r2scan_rvv10_gap_without_spin_orbit_coupling_eV": 1.68, "spin_orbit_coupling_included": false, "bare_ionisation_energy_eV": 7.66, "bare_electron_affinity_eV": 5.44}, "film": {"formula": "W5Si3", "space_group": "I4/mcm", "lattice_lengths_A": [9.595, 9.595, 4.925], "face": "(100)", "cells_in_the_ending": 1, "outer_planes_before_relaxing": "W₂, Si₂ at 1.0 Å, W₂ at 1.9 Å, W₂Si₂ at 2.7 Å", "on_the_relaxed_bare_face": "each element's outermost atom lies at a depth of 0.0 Å for W and 0.5 Å for Si", "note": "The lattice lengths are the unstrained crystal's, and the bare levels the strained film's.", "bare_work_function_eV": 4.48}, "fit": "2 cells of W₅Si₃(100) on 10 of SiC(100), with [001] along [02-1], in 94.6 Å² and 276 atoms; the film is strained by +1.4% and −1.2% in the plane and +0.1% along its normal", "values": {"electron_barrier_eV": 0.37, "hole_barrier_eV": 1.85, "work_of_separation_J_per_m2": 3.7, "shortest_distance_across_A": 1.83, "interface_dipole_eV": -1.33}, "standard_errors": {"work_of_separation_J_per_m2": 0.24, "electron_barrier_eV": 0.16, "hole_barrier_eV": 0.16, "interface_dipole_eV": 0.43, "shortest_distance_across_A": 0.08}, "definitions": {"electron_barrier_eV": "The substrate's conduction edge less the Fermi level.", "hole_barrier_eV": "The Fermi level less the substrate's valence edge.", "work_of_separation_J_per_m2": "The energy to part the interface into two relaxed slabs, with the film still strained.", "shortest_distance_across_A": "The shortest distance between an atom of the substrate and one of the film.", "interface_dipole_eV": "How far joining raises the film's levels against the substrate's, from where a common vacuum level puts them.", "standard_errors": "Rough allowances for tied endings, a field in a slab, charge in r²SCAN's bands or a semimetal's gap on the k-mesh. They aren't statistical, and leave out the method's own error."}, "search": ["the learned potential PET-MAD, with D3's dispersion, relaxed 32 placings of 2 pairs of endings, and has a work of separation of 3.46 J/m² for this one", "SiC(100) is made neutral by a partly filled outer plane, and ends, before relaxing and in 2 cells of its face, in C, Si₂ at 1.1 Å, C₂ at 2.2 Å", "W₅Si₃ ends, before relaxing and in one cell of its face, in W₂, Si₂ at 1.0 Å, W₂ at 1.9 Å, W₂Si₂ at 2.7 Å"], "other_endings": ["in the same DFT with SiC ending in Si, C₂ at 1.1 Å, Si₂ at 2.2 Å, which ranks 0.07 J/m² behind: electron barrier 0.69 eV, hole barrier 1.54 eV, dipole −0.46 eV and work of separation 3.22 J/m², with a bare ionisation energy of 6.47 eV for SiC and W–C nearest across (its joined cell's furthest atom, of W, moved 3.12 Å; less sure, for a rearranged joined cell and the start of a reaction or of mixing)", "another pair of endings ties with the first, in this ranking or in the potential's alone, so its values could have come first"], "bonding": "shortest distance across 1.83 Å (Si–C, the film's atom first); contacts within 1.17 times their covalent radii and 0.7 Å of both atoms' shortest: Si–C 5.3 per nm² at 1.83–2.07 Å, W–C 8.5 per nm² at 2.11–2.22 Å, W–Si 6.3 per nm² at 2.42–2.65 Å", "structure": {"cell_A": [[-3.076, 9.228, 0.0], [-9.228, -3.076, 0.0], [0.0, 0.0, 48.0]], "symbols": "C Si Si C C Si Si C C Si Si C C Si Si C C Si Si C C Si Si C C Si Si C C Si Si C C Si Si C C Si Si C C Si Si C C Si Si C C Si Si C C Si Si C C Si Si C C Si Si C C Si Si C C Si Si C C Si Si C C Si Si C C Si Si C C Si Si C C Si Si C C Si Si C C Si Si C C Si Si C C Si Si C C Si Si C C Si Si C C Si Si C C Si Si C C Si Si C C Si Si C C Si Si C C Si Si C C Si Si C C Si Si C C Si Si C C Si Si C C Si Si C C Si Si C C Si Si C C Si Si C C Si Si C C Si Si C W W Si Si W W W W Si Si W W Si Si W W W W Si Si W W W W Si Si W W Si Si W W W W Si Si W W W W Si Si W W Si Si W W W W Si Si W W W W Si Si W W Si Si W W W W Si Si W W W W Si Si W W Si Si W W W W Si Si W W W W Si Si W W Si Si W W", "substrate_atoms": 180, "positions_from_the_learned_potential_A": [[-7.69, 3.11, 6.58], [-8.97, 3.08, 7.74], [-6.42, 3.08, 7.74], [-6.15, 4.62, 8.79], [-6.16, 1.54, 8.79], [-7.69, 4.63, 9.89], [-7.69, 1.53, 9.89], [-7.69, 3.08, 10.96], [-4.61, 3.08, 10.97], [-9.23, 3.08, 12.06], [-6.15, 3.08, 12.06], [-6.15, 4.61, 13.14], [-6.15, 1.54, 13.14], [-7.69, 4.61, 14.22], [-7.69, 1.54, 14.22], [-7.69, 3.08, 15.31], [-4.61, 3.08, 15.31], [-9.23, 3.08, 16.4], [-6.15, 3.08, 16.4], [-6.15, 4.61, 17.49], [-6.15, 1.54, 17.49], [-7.69, 4.61, 18.57], [-7.69, 1.54, 18.57], [-7.69, 3.08, 19.66], [-4.61, 3.08, 19.66], [-9.22, 3.08, 20.76], [-6.17, 3.06, 20.74], [-6.18, 4.6, 21.81], [-6.18, 1.51, 21.84], [-7.69, 4.6, 22.94], [-7.65, 1.51, 23.03], [-7.65, 3.08, 24.09], [-4.65, 3.05, 23.9], [-6.06, -0.41, 25.27], [-6.07, 3.38, 25.09], [-5.48, 0.35, 26.88], [-10.77, 6.19, 6.58], [-12.04, 6.16, 7.74], [-9.5, 6.16, 7.74], [-6.15, -1.54, 8.79], [-9.23, 4.62, 8.79], [-7.69, -1.52, 9.89], [-10.77, 4.61, 9.89], [-10.77, 6.15, 10.96], [-7.69, 6.15, 10.97], [-9.23, -3.08, 12.06], [-9.23, 6.15, 12.06], [-6.15, -1.54, 13.14], [-9.23, 4.61, 13.14], [-7.69, -1.54, 14.22], [-10.77, 4.61, 14.22], [-10.77, 6.15, 15.31], [-7.69, 6.15, 15.31], [-3.08, 9.23, 16.4], [-9.23, 6.15, 16.4], [-6.15, -1.54, 17.49], [-9.23, 4.61, 17.49], [-7.69, -1.54, 18.57], [-10.77, 4.61, 18.57], [-10.77, 6.15, 19.66], [-7.69, 6.15, 19.66], [-9.22, -3.06, 20.74], [-9.24, 6.15, 20.76], [-6.2, -1.55, 21.88], [-9.23, 4.61, 21.85], [-7.73, -1.52, 23.03], [-10.77, 4.62, 22.94], [-10.81, 6.14, 24.1], [-7.68, 6.12, 24.03], [-9.25, 3.0, 25.16], [-9.21, 6.22, 25.16], [-9.23, 4.61, 26.2], [-1.54, 3.11, 6.58], [-2.81, 3.08, 7.74], [-9.5, 0.0, 7.74], [-9.23, 1.54, 8.79], [-9.23, -1.54, 8.79], [-10.77, 1.55, 9.89], [-1.54, 1.53, 9.89], [-1.54, 3.08, 10.96], [-7.69, 0.0, 10.97], [-3.08, 3.08, 12.06], [-9.23, 0.0, 12.06], [-9.23, 1.54, 13.14], [-9.23, -1.54, 13.14], [-1.54, 4.61, 14.22], [-1.54, 1.54, 14.22], [-1.54, 3.08, 15.31], [-7.69, -0.0, 15.31], [-3.08, 3.08, 16.4], [-9.23, -0.0, 16.4], [-9.23, 1.54, 17.49], [-9.23, -1.54, 17.49], [-10.77, 1.54, 18.57], [-1.54, 1.54, 18.57], [-1.54, 3.08, 19.66], [-7.69, 0.0, 19.66], [-3.07, 3.07, 20.74], [-9.21, 0.02, 20.75], [-9.18, 1.55, 21.87], [-9.2, -1.51, 21.84], [-10.76, 1.58, 22.89], [-1.49, 1.58, 22.88], [-1.47, 3.13, 23.95], [-7.69, -0.0, 24.25], [-3.16, 8.93, 25.09], [-9.32, 0.4, 25.27], [-9.9, -0.37, 26.88], [-4.62, 6.19, 6.58], [-5.89, 6.16, 7.74], [-3.34, 6.16, 7.74], [-3.07, 7.69, 8.79], [-3.08, 4.62, 8.79], [-4.61, 7.7, 9.89], [-4.61, 4.61, 9.89], [-4.62, 6.15, 10.96], [-10.77, 3.08, 10.97], [-6.15, 6.15, 12.06], [-3.08, 6.15, 12.06], [-3.08, 7.69, 13.14], [-3.08, 4.61, 13.14], [-4.61, 7.69, 14.22], [-4.61, 4.61, 14.22], [-4.61, 6.15, 15.31], [-10.77, 3.08, 15.31], [-6.15, 6.15, 16.4], [-3.08, 6.15, 16.4], [-3.08, 7.69, 17.49], [-3.08, 4.61, 17.49], [-4.61, 7.69, 18.57], [-4.61, 4.61, 18.57], [-4.61, 6.15, 19.66], [-10.77, 3.08, 19.66], [-6.16, 6.14, 20.73], [-3.07, 6.16, 20.73], [-3.05, 7.7, 21.81], [-3.06, 4.62, 21.8], [-4.6, 7.68, 22.83], [-4.62, 4.61, 22.83], [-4.61, 6.15, 23.87], [-10.78, 3.1, 24.02], [-3.07, 3.11, 24.84], [-3.15, 6.15, 25.05], [-3.2, 4.58, 26.04], [-4.62, 0.04, 6.58], [-5.89, 0.0, 7.74], [-3.34, 0.0, 7.74], [-3.07, 1.54, 8.79], [-6.16, 7.69, 8.79], [-4.61, 1.55, 9.89], [-7.69, 7.68, 9.89], [-4.62, 0.0, 10.96], [-1.54, 0.0, 10.97], [-6.15, 0.0, 12.06], [-3.08, 0.0, 12.06], [-3.08, 1.54, 13.14], [-6.15, 7.69, 13.14], [-4.61, 1.54, 14.22], [-7.69, 7.69, 14.22], [-4.61, 0.0, 15.31], [-1.54, 0.0, 15.31], [-6.15, -0.0, 16.4], [-3.08, -0.0, 16.4], [-3.08, 1.54, 17.49], [-6.15, 7.69, 17.49], [-4.61, 1.54, 18.57], [-7.69, 7.69, 18.57], [-4.61, 0.0, 19.66], [-1.54, 0.0, 19.66], [-6.17, -0.02, 20.76], [-3.08, 0.0, 20.74], [-3.07, 1.54, 21.84], [-6.17, 7.68, 21.8], [-4.65, 1.49, 22.88], [-7.7, 7.64, 22.89], [-4.68, -0.06, 23.95], [-1.5, 0.02, 23.91], [-6.08, 6.14, 25.05], [-3.08, -0.04, 24.84], [-6.02, 7.71, 26.03], [-5.61, 7.1, 41.42], [-2.09, 0.58, 41.42], [-4.41, -0.2, 40.79], [-3.28, 7.86, 40.78], [-9.44, -1.88, 39.75], [-7.48, 6.47, 39.75], [-3.08, 1.53, 39.03], [-5.39, 8.45, 39.03], [-7.69, -0.01, 39.38], [-10.0, 6.91, 39.39], [-5.27, -0.48, 38.4], [-11.66, 5.08, 38.4], [-1.12, 0.9, 37.44], [-6.58, 6.77, 37.44], [-7.95, -1.38, 37.03], [-8.98, 5.97, 37.03], [-4.29, 7.53, 36.44], [-3.41, 0.14, 36.45], [-11.17, 5.24, 35.93], [-5.76, -0.65, 35.93], [-7.07, 6.6, 35.04], [-0.63, 1.07, 35.04], [-10.0, 6.91, 34.32], [-7.69, -0.01, 34.32], [-5.39, 8.45, 34.32], [-3.08, 1.53, 34.32], [-2.94, 7.99, 33.6], [-4.76, -0.32, 33.59], [-8.06, 6.26, 32.69], [-8.85, -1.69, 32.7], [-5.71, 7.05, 32.18], [-1.97, 0.61, 32.2], [-6.66, -0.93, 31.64], [-10.26, 5.53, 31.61], [-4.26, -0.17, 31.2], [-3.42, 7.82, 31.19], [-9.35, -1.84, 30.23], [-7.58, 6.45, 30.23], [-3.09, 1.53, 29.63], [-5.38, 8.45, 29.61], [-7.69, -0.01, 29.31], [-9.96, 6.86, 29.34], [-5.27, -0.45, 28.91], [-10.11, 0.42, 28.91], [-0.92, 0.96, 27.77], [-5.23, 2.1, 27.77], [-2.8, 2.85, 27.22], [-3.36, 0.21, 27.22], [-4.07, 2.49, 41.42], [-3.63, 5.2, 41.42], [-5.95, 4.41, 40.79], [-1.75, 3.25, 40.78], [-10.98, 2.74, 39.75], [-5.95, 1.85, 39.75], [-4.62, 6.14, 39.03], [-3.85, 3.83, 39.03], [-9.23, 4.6, 39.38], [-8.46, 2.3, 39.39], [-6.8, 4.13, 38.4], [-10.12, 0.47, 38.4], [-2.66, 5.52, 37.44], [-5.04, 2.15, 37.44], [-9.49, 3.24, 37.03], [-7.44, 1.36, 37.03], [-2.75, 2.92, 36.44], [-4.95, 4.75, 36.45], [-9.63, 0.63, 35.93], [-7.3, 3.96, 35.93], [-5.53, 1.99, 35.04], [-2.17, 5.68, 35.04], [-8.46, 2.3, 34.32], [-9.23, 4.6, 34.32], [-3.85, 3.83, 34.32], [-4.62, 6.14, 34.32], [-1.4, 3.37, 33.6], [-6.3, 4.3, 33.59], [-6.53, 1.67, 32.69], [-10.4, 2.94, 32.69], [-4.19, 2.45, 32.2], [-3.52, 5.23, 32.18], [-8.21, 3.68, 31.6], [-8.72, 0.91, 31.64], [-5.81, 4.46, 31.19], [-1.9, 3.22, 31.19], [-10.88, 2.76, 30.22], [-6.04, 1.83, 30.22], [-4.62, 6.14, 29.58], [-3.84, 3.84, 29.6], [-9.23, 4.61, 28.01], [-8.5, 2.35, 29.34], [-6.85, 4.2, 28.93], [-11.61, 5.01, 28.94], [-2.72, 5.5, 27.8], [-6.52, 6.79, 27.81], [-4.06, 7.65, 27.02], [-5.17, 4.64, 27.02]], "relaxed_positions_A": [[-7.69, 3.11, 6.58], [-8.97, 3.08, 7.74], [-6.42, 3.08, 7.74], [-6.15, 4.62, 8.79], [-6.16, 1.54, 8.79], [-7.69, 4.63, 9.89], [-7.69, 1.53, 9.89], [-7.69, 3.08, 10.96], [-4.61, 3.08, 10.97], [-9.23, 3.08, 12.06], [-6.15, 3.08, 12.06], [-6.15, 4.61, 13.14], [-6.15, 1.54, 13.14], [-7.69, 4.61, 14.22], [-7.69, 1.54, 14.22], [-7.69, 3.08, 15.31], [-4.61, 3.08, 15.31], [-9.23, 3.08, 16.4], [-6.15, 3.08, 16.4], [-6.15, 4.61, 17.49], [-6.15, 1.54, 17.49], [-7.69, 4.61, 18.57], [-7.69, 1.54, 18.57], [-7.69, 3.08, 19.66], [-4.61, 3.08, 19.66], [-9.22, 3.08, 20.77], [-6.16, 3.06, 20.75], [-6.17, 4.6, 21.82], [-6.18, 1.52, 21.84], [-7.68, 4.61, 22.96], [-7.65, 1.52, 23.04], [-7.64, 3.08, 24.11], [-4.64, 3.05, 23.92], [-6.07, -0.38, 25.27], [-6.06, 3.35, 25.11], [-5.5, 0.36, 26.89], [-10.77, 6.19, 6.58], [-12.04, 6.16, 7.74], [-9.5, 6.16, 7.74], [-6.15, -1.54, 8.79], [-9.23, 4.62, 8.79], [-7.69, -1.52, 9.89], [-10.77, 4.61, 9.89], [-10.77, 6.15, 10.96], [-7.69, 6.15, 10.97], [-9.23, -3.08, 12.06], [-9.23, 6.15, 12.06], [-6.15, -1.54, 13.14], [-9.23, 4.61, 13.14], [-7.69, -1.54, 14.22], [-10.77, 4.61, 14.22], [-10.77, 6.15, 15.31], [-7.69, 6.15, 15.31], [-3.08, 9.23, 16.4], [-9.23, 6.15, 16.4], [-6.15, -1.54, 17.49], [-9.23, 4.61, 17.49], [-7.69, -1.54, 18.57], [-10.77, 4.61, 18.57], [-10.77, 6.15, 19.66], [-7.69, 6.15, 19.66], [-9.22, -3.06, 20.75], [-9.24, 6.15, 20.77], [-6.19, -1.55, 21.88], [-9.23, 4.61, 21.87], [-7.73, -1.52, 23.04], [-10.77, 4.62, 22.96], [-10.82, 6.14, 24.11], [-7.68, 6.12, 24.03], [-9.24, 3.02, 25.18], [-9.22, 6.2, 25.18], [-9.23, 4.61, 26.26], [-1.54, 3.11, 6.58], [-2.81, 3.08, 7.74], [-9.5, 0.0, 7.74], [-9.23, 1.54, 8.79], [-9.23, -1.54, 8.79], [-10.77, 1.55, 9.89], [-1.54, 1.53, 9.89], [-1.54, 3.08, 10.96], [-7.69, 0.0, 10.97], [-3.08, 3.08, 12.06], [-9.23, 0.0, 12.06], [-9.23, 1.54, 13.14], [-9.23, -1.54, 13.14], [-1.54, 4.61, 14.22], [-1.54, 1.54, 14.22], [-1.54, 3.08, 15.31], [-7.69, 0.0, 15.31], [-3.08, 3.08, 16.4], [-9.23, 0.0, 16.4], [-9.23, 1.54, 17.49], [-9.23, -1.54, 17.49], [-10.77, 1.54, 18.57], [-1.54, 1.54, 18.57], [-1.54, 3.08, 19.66], [-7.69, 0.0, 19.66], [-3.07, 3.07, 20.74], [-9.21, 0.02, 20.76], [-9.19, 1.55, 21.88], [-9.2, -1.52, 21.84], [-10.76, 1.58, 22.91], [-1.49, 1.58, 22.89], [-1.48, 3.12, 23.96], [-7.69, -0.0, 24.23], [-3.17, 8.95, 25.12], [-9.31, 0.38, 25.27], [-9.88, -0.38, 26.88], [-4.62, 6.19, 6.58], [-5.89, 6.16, 7.74], [-3.34, 6.16, 7.74], [-3.07, 7.69, 8.79], [-3.08, 4.62, 8.79], [-4.61, 7.7, 9.89], [-4.61, 4.61, 9.89], [-4.62, 6.15, 10.96], [-10.77, 3.08, 10.97], [-6.15, 6.15, 12.06], [-3.08, 6.15, 12.06], [-3.08, 7.69, 13.14], [-3.08, 4.61, 13.14], [-4.61, 7.69, 14.22], [-4.61, 4.61, 14.22], [-4.61, 6.15, 15.31], [-10.77, 3.08, 15.31], [-6.15, 6.15, 16.4], [-3.08, 6.15, 16.4], [-3.08, 7.69, 17.49], [-3.08, 4.61, 17.49], [-4.61, 7.69, 18.57], [-4.61, 4.61, 18.57], [-4.61, 6.15, 19.66], [-10.77, 3.08, 19.66], [-6.16, 6.14, 20.74], [-3.07, 6.16, 20.74], [-3.06, 7.7, 21.82], [-3.06, 4.62, 21.81], [-4.61, 7.68, 22.85], [-4.62, 4.62, 22.85], [-4.61, 6.15, 23.9], [-10.78, 3.1, 24.03], [-3.06, 3.07, 24.87], [-3.14, 6.15, 25.08], [-3.15, 4.57, 26.07], [-4.62, 0.04, 6.58], [-5.89, 0.0, 7.74], [-3.34, 0.0, 7.74], [-3.07, 1.54, 8.79], [-6.16, 7.69, 8.79], [-4.61, 1.55, 9.89], [-7.69, 7.68, 9.89], [-4.62, 0.0, 10.96], [-1.54, 0.0, 10.97], [-6.15, 0.0, 12.06], [-3.08, 0.0, 12.06], [-3.08, 1.54, 13.14], [-6.15, 7.69, 13.14], [-4.61, 1.54, 14.22], [-7.69, 7.69, 14.22], [-4.61, 0.0, 15.31], [-1.54, 0.0, 15.31], [-6.15, 0.0, 16.4], [-3.08, 0.0, 16.4], [-3.08, 1.54, 17.49], [-6.15, 7.69, 17.49], [-4.61, 1.54, 18.57], [-7.69, 7.69, 18.57], [-4.61, 0.0, 19.66], [-1.54, 0.0, 19.66], [-6.17, -0.02, 20.76], [-3.08, 0.0, 20.74], [-3.08, 1.54, 21.84], [-6.17, 7.68, 21.81], [-4.66, 1.5, 22.89], [-7.7, 7.65, 22.91], [-4.67, -0.04, 23.96], [-1.51, 0.02, 23.93], [-6.09, 6.15, 25.08], [-3.09, 0.02, 24.88], [-6.07, 7.73, 26.06], [-5.6, 7.1, 41.43], [-2.09, 0.58, 41.43], [-4.41, -0.2, 40.8], [-3.28, 7.87, 40.8], [-9.44, -1.87, 39.77], [-7.48, 6.47, 39.77], [-3.08, 1.53, 39.05], [-5.38, 8.45, 39.05], [-7.69, -0.01, 39.4], [-10.0, 6.91, 39.4], [-5.26, -0.48, 38.42], [-11.66, 5.08, 38.42], [-1.11, 0.9, 37.45], [-6.58, 6.77, 37.45], [-7.95, -1.37, 37.04], [-8.97, 5.97, 37.04], [-4.29, 7.53, 36.46], [-3.41, 0.14, 36.46], [-11.17, 5.25, 35.95], [-5.76, -0.65, 35.95], [-7.06, 6.61, 35.05], [-0.63, 1.07, 35.05], [-10.0, 6.91, 34.33], [-7.69, -0.01, 34.33], [-5.39, 8.45, 34.33], [-3.08, 1.53, 34.33], [-2.94, 7.99, 33.61], [-4.76, -0.32, 33.61], [-8.07, 6.27, 32.7], [-8.85, -1.68, 32.72], [-5.74, 7.05, 32.17], [-1.96, 0.62, 32.21], [-6.66, -0.95, 31.65], [-10.25, 5.53, 31.61], [-4.26, -0.18, 31.2], [-3.42, 7.8, 31.19], [-9.37, -1.86, 30.26], [-7.57, 6.46, 30.22], [-3.08, 1.53, 29.62], [-5.36, 8.47, 29.61], [-7.69, -0.01, 29.35], [-9.97, 6.85, 29.33], [-5.28, -0.4, 28.92], [-10.11, 0.38, 28.92], [-0.88, 0.96, 27.72], [-5.28, 2.1, 27.72], [-2.76, 2.87, 27.26], [-3.4, 0.19, 27.27], [-4.07, 2.49, 41.43], [-3.63, 5.2, 41.43], [-5.94, 4.42, 40.8], [-1.74, 3.25, 40.8], [-10.97, 2.74, 39.77], [-5.94, 1.85, 39.77], [-4.61, 6.14, 39.05], [-3.85, 3.84, 39.05], [-9.23, 4.6, 39.4], [-8.46, 2.3, 39.4], [-6.8, 4.13, 38.42], [-10.12, 0.47, 38.42], [-2.65, 5.52, 37.45], [-5.04, 2.15, 37.45], [-9.49, 3.24, 37.04], [-7.44, 1.36, 37.04], [-2.75, 2.92, 36.46], [-4.95, 4.75, 36.46], [-9.63, 0.63, 35.95], [-7.29, 3.96, 35.95], [-5.53, 1.99, 35.05], [-2.17, 5.68, 35.05], [-8.46, 2.3, 34.33], [-9.23, 4.61, 34.33], [-3.85, 3.84, 34.33], [-4.62, 6.14, 34.33], [-1.4, 3.38, 33.61], [-6.29, 4.3, 33.61], [-6.53, 1.66, 32.72], [-10.39, 2.95, 32.7], [-4.2, 2.44, 32.21], [-3.49, 5.24, 32.17], [-8.21, 3.69, 31.61], [-8.72, 0.94, 31.65], [-5.81, 4.49, 31.19], [-1.9, 3.24, 31.2], [-10.89, 2.75, 30.22], [-6.02, 1.84, 30.26], [-4.61, 6.14, 29.57], [-3.87, 3.82, 29.61], [-9.23, 4.61, 28.08], [-8.49, 2.36, 29.33], [-6.83, 4.19, 28.92], [-11.63, 5.02, 28.92], [-2.72, 5.51, 27.84], [-6.51, 6.78, 27.85], [-4.09, 7.65, 27.04], [-5.14, 4.64, 27.04]], "largest_force_eV_per_A": 0.051}, "notes_on_the_results": {"known_limit": "No atom of SiC moved so far in the joined cell, so that slab may have rearranged differently there, or not at all. Against measurements of liquid metals on crystals with a gap, this method's works of separation did worse than predicting no change. They are those of ideal, clean faces, and can be many times the measured ones, above all on diamond, SiC and nitrides. Our DFT code often warns that a k-mesh, which is shifted off Γ, lacks the crystal's symmetry. For 107 bulk crystals with that warning, the HSE06 gaps were within 0.1 eV of VASP's. Its effect on the slabs is untested.", "warnings": ["Alone, the slab of SiC carries a field, by which its bare levels were moved 0.19 eV.", "Alone, the slab of SiC has states deep in its gap, as a face that isn't fully reconstructed does. Its bare levels, the dipole and the work may therefore be far from a real surface's, and so may the line-up where the crystals hardly bond.", "The joined cell has rearranged, moving an atom of C in SiC by 1.5 Å and an atom of Si in W₅Si₃ by 1.4 Å, and another search could end elsewhere.", "The crystals have begun to react or mix, and the values include that. These atoms have lost at least half of their shortest bonds to their own crystal, and are bonded to the other: 1 C of SiC (from Si to Si) and 1 Si of W₅Si₃ (from W to C).", "Alone, the slab of SiC has rearranged, moving an atom of C by 3.0 Å, much as in the joined cell. Its bare levels are that slab's, and the work is measured against it."]}, "run_times": ["structure search with the learned potential PET-MAD and D3 (276 atoms): 1,114 s on 16 vCPUs (AMD EPYC).", "r²SCAN+rVV10 potentials and edges of a bulk crystal in our DFT code (2 atoms): 6 s on 16 vCPUs (Intel Xeon).", "HSE06 band edges of a bulk crystal in our DFT code (2 atoms): 8 s on 16 vCPUs (Intel Xeon).", "r²SCAN+rVV10 relaxation of a slab in our DFT code, 5 runs (96 to 276 atoms): 136 to 1,408 s each on 16 vCPUs (AMD EPYC, Intel Xeon).", "r²SCAN+rVV10 single point of a slab in our DFT code, 2 runs (276 atoms): 492 to 505 s each on 60 vCPUs (Intel Xeon).", "r²SCAN+rVV10 single point of a slab in our DFT code, 3 runs (96 to 180 atoms): 103 to 184 s each on 16 vCPUs (AMD EPYC, Intel Xeon)."]}